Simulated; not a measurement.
{"formula": "ScTi2Sb", "space_group": "Cmcm", "property": "a calculation that gave no result", "of": {"calculation": "magnetocrystalline anisotropy", "settings": {"functional": "r2SCAN", "self-consistent": false}}, "method": {"name": "magnetocrystalline anisotropy, for the crystal as relaxed in r²SCAN", "program": "dft"}, "caution": "The crystal's structure or ground state is in some doubt; see the notes after the results.", "structure": {"cell": {"a": 4.032, "b": 19.91, "c": 4.028}, "sites": [["Sc", "4c", 0, 0.1926, 0.25], ["Ti", "4c", 0, 0.5517, 0.25], ["Ti", "4c", 0, 0.9476, 0.25], ["Sb", "4c", 0, 0.3402, 0.25]], "relaxed_in": "r²SCAN", "starting_structure": "a guess, made by putting other elements into another crystal's structure, and relaxing or resizing it with learned potentials"}, "ground_state": {"method": "r²SCAN", "program": "dft", "energy_above_hull_meV_per_atom": 0, "magnetic_order": "antiferromagnetic", "kind_of_order_is_decided_in_this_method": false}, "notes_on_the_results": {"notes": ["The anisotropy is not settled, since the spins' response to spin–orbit coupling could not be solved.", "The remaining notes are on the crystal's structure and ground state.", "The magnetic order is undecided, since the lowest states are too close to rank with confidence. DFT often gives a metal weak moments that the real one lacks, so this one's may not be real."]}, "run_times": {"this_calculation": ["r²SCAN single point with force-theorem magnetic anisotropy, stopped by an error (8 atoms, 240 k-points, spin-polarised): 66 s on 16 vCPUs (AMD EPYC)."]}}